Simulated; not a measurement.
{"material": "C2/c Y₂GeO₅(20-1) on Pm-3m LaAlO₃(110)", "family": "junctions of semiconductors and insulators", "design": {"substrate": "LaAlO3 Pm-3m", "film": "Y2GeO5", "fit": 1}, "method": "One abrupt interface between two stoichiometric slabs in vacuum, at 0 K, with the film strained to the substrate. Indices are on the axes of each space group's standard setting. Each crystal was relaxed beforehand in r²SCAN+rVV10 in VASP. The learned potential PET-MAD ranked its faces and endings, and with D3 chose the arrangement, and but for magnetic metals and some other magnets set the film's thinning and inner displacements and each slab's far face, which DFT holds as they are. r²SCAN+rVV10 in our DFT code (PAW, 480 eV, dipole correction) relaxed up to 6 Å on each side of the interface, and the same atoms of each slab alone, for up to three pairs of endings. The values are those of the pair with the highest work of separation less the cost of its two cuts, which is the potential's less what the bare slabs gain in DFT. Band edges are those of the unstrained bulk crystals in HSE06, plus any spin–orbit shift from r²SCAN in VASP, lined up by the atoms' potentials in each slab's middle, and followed to the interface along any field there.", "check_against_measurements": {"summary": "The valence offsets were compared with published measurements on 103 pairs, whatever face was measured, and the conduction offsets on 40, many of them derived from measured gaps. They were 0.91 and 0.93 eV off (root mean square). Half of the valence offsets were within 0.38 eV, but 19 missed by over 1 eV, and the worst by 3.9 eV. Sorted afterwards, those with a face that is said to be made neutral by a partly filled plane, or with a warning of a field, did no better than predicting no change, and those with a gap of over 6 eV were about 1.2 eV off. The work and the dipole are unchecked. About a fifth of the library was added after this comparison: most of its magnets, ordered alloys and semimetals, every crystal of over 24 atoms, and those with Pr, Nd or a noble gas.", "properties": {"valence offset": {"bar": "missed, with a mean error in a change of 0.92 eV, against a bar of 0.35 and 1.76 for predicting no change", "least_change_taken_as_resolved": "0.95 eV"}, "conduction offset": {"bar": "missed, with a mean error in a change of 0.70 eV, against a bar of 0.35 and 1.42 for predicting no change", "least_change_taken_as_resolved": "0.95 eV"}}}, "known_limit": "Our DFT code often warns that a k-mesh, which is shifted off Γ, lacks the crystal's symmetry. For 107 bulk crystals with that warning, the HSE06 gaps were within 0.1 eV of VASP's. Its effect on the slabs is untested.", "warnings": ["Only those faces of Y₂GeO₅ that have small cells were tried, so it may have one of lower energy.", "Nothing tests how far the two crystals would react in time, or whether this interface could be grown. Other faces, endings or oxygen contents can give very different values."], "caution": "Some of these results are doubtful; see the notes after them.", "substrate": {"formula": "LaAlO3", "space_group": "Pm-3m", "lattice_lengths_A": [3.775, 3.775, 3.775], "face": "(110)", "cells_in_the_ending": 1, "outer_planes_before_relaxing": "O, LaAlO at 1.3 Å, O₂ at 2.7 Å (the cut goes through a plane of O₂, and leaves it partly filled, with O)", "on_the_relaxed_bare_face": "each element's outermost atom lies at a depth of 0.0 Å for O, 0.9 Å for La and 1.1 Å for Al", "hse06_gap_eV": 4.87, "r2scan_rvv10_gap_without_spin_orbit_coupling_eV": 4.0, "spin_orbit_coupling_included": true, "bare_ionisation_energy_eV": 7.39, "bare_electron_affinity_eV": 2.52}, "film": {"formula": "Y2GeO5", "space_group": "C2/c", "lattice_lengths_A": [14.874, 6.804, 10.409], "face": "(20-1)", "cells_in_the_ending": 1, "outer_planes_before_relaxing": "O, YO at 1.2 Å, YGeO at 1.5 Å, O₂ at 1.8 Å", "on_the_relaxed_bare_face": "each element's outermost atom lies at a depth of 0.0 Å for O, 1.1 Å for Y and 1.1 Å for Ge", "note": "The lattice lengths are the unstrained crystal's, and the bare levels the strained film's.", "hse06_gap_eV": 5.86, "r2scan_rvv10_gap_without_spin_orbit_coupling_eV": 4.73, "spin_orbit_coupling_included": true, "bare_ionisation_energy_eV": 7.48, "bare_electron_affinity_eV": 1.62}, "fit": "2 cells of Y₂GeO₅(20-1) on 6 of LaAlO₃(110), with [010] along [1-11], in 120.9 Å² and 370 atoms; the film is strained by +2.2% and −3.9% in the plane and +0.7% along its normal", "values": {"valence_offset_eV": 0.1, "conduction_offset_eV": 1.09, "work_of_separation_J_per_m2": 1.71, "shortest_distance_across_A": 1.84, "interface_dipole_eV": 0.18, "alignment": "between types I and II, as the two valence edges are nearly level"}, "standard_errors": {}, "definitions": {"valence_offset_eV": "The film's valence edge less the substrate's.", "conduction_offset_eV": "The film's conduction edge less the substrate's.", "work_of_separation_J_per_m2": "The energy to part the interface into two relaxed slabs, with the film still strained.", "shortest_distance_across_A": "The shortest distance between an atom of the substrate and one of the film.", "interface_dipole_eV": "How far joining raises the film's levels against the substrate's, from where a common vacuum level puts them."}, "search": ["the learned potential PET-MAD, with D3's dispersion, relaxed 32 placings, and has a work of separation of 1.79 J/m² for this one", "LaAlO₃ ends, before relaxing and in one cell of its face, in O, LaAlO at 1.3 Å, O₂ at 2.7 Å (the cut goes through a plane of O₂, and leaves it partly filled, with O)", "Y₂GeO₅ ends, before relaxing and in one cell of its face, in O, YO at 1.2 Å, YGeO at 1.5 Å, O₂ at 1.8 Å"], "other_endings": [], "bonding": "shortest distance across 1.84 Å (Ge–O, the film's atom first); contacts within 1.17 times their covalent radii and 0.7 Å of both atoms' shortest: Ge–O 0.8 per nm² at 1.84 Å, O–Al 2.5 per nm² at 1.86–2.00 Å, Y–O 7.4 per nm² at 2.13–2.87 Å, O–La 5.0 per nm² at 2.49–3.09 Å", "structure": {"cell_A": [[3.775, 5.338, 0.0], [-15.099, 10.677, 0.0], [0.0, 0.0, 50.4]], "symbols": "O La Al O O O La Al O O O La Al O O O La Al O O O La Al O O O La Al O O O La Al O O O La Al O O O La Al O O O La Al O O O La Al O O O La Al O O O La Al O O O La Al O O O La Al O O O La Al O O O La Al O O O La Al O O O La Al O O O La Al O O O La Al O O O La Al O O O La Al O O O La Al O O O La Al O O O La Al O O O La Al O O O La Al O O O La Al O O O La Al O O O La Al O O O La Al O O O La Al O O O La Al O O O La Al O O O La Al O O O La Al O O O La Al O O O La Al O O O La Al O O O La Al O O O La Al O O O O Y O Y Ge O O O O Ge Y O Y O O O O Y O Y Ge O O O O Ge Y O Y O O O O Y O Y Ge O O O O Ge Y O Y O O O O Y O Y Ge O O O O Ge Y O Y O O O O Y O Y Ge O O O O Ge Y O Y O O O O Y O Y Ge O O O O Ge Y O Y O O O O Y O Y Ge O O O O Ge Y O Y O O O O Y O Y Ge O O O O Ge Y O Y O O O O Y O Y Ge O O O O Ge Y O Y O O O O Y O Y Ge O O O O Ge Y O Y O O", "substrate_atoms": 210, "positions_from_the_learned_potential_A": [[-13.21, 9.66, 6.91], [-11.32, 15.95, 7.88], [-9.44, 13.5, 7.99], [-11.32, 13.21, 7.81], [-9.44, 11.96, 9.12], [-9.44, 14.57, 9.44], [-11.33, 13.32, 10.62], [-13.21, 10.68, 10.6], [0.0, 0.02, 10.6], [-13.21, 9.4, 12.0], [-9.44, 12.06, 11.89], [-11.32, 10.68, 13.27], [-9.44, 13.35, 13.27], [-11.32, 13.35, 13.27], [-9.44, 12.01, 14.61], [-13.21, 9.34, 14.61], [-11.32, 13.35, 15.94], [-9.44, 10.68, 15.94], [-11.32, 10.68, 15.94], [-13.21, 9.34, 17.28], [-9.44, 12.01, 17.28], [-11.32, 10.68, 18.61], [-9.44, 13.35, 18.61], [-11.32, 13.35, 18.61], [-9.48, 12.02, 20.0], [-9.44, 14.67, 19.95], [-11.36, 13.31, 21.25], [-9.47, 10.62, 21.3], [-11.37, 10.61, 21.34], [-9.55, 14.61, 22.65], [-9.53, 11.84, 22.77], [-11.4, 10.47, 23.98], [-9.46, 13.3, 23.91], [-11.29, 12.94, 24.24], [-9.33, 14.32, 25.43], [-5.66, 9.66, 6.91], [-7.55, 10.61, 7.88], [-5.66, 8.16, 7.99], [-7.55, 7.87, 7.81], [-5.66, 6.62, 9.12], [-5.66, 9.23, 9.44], [-7.55, 7.99, 10.62], [-5.66, 10.68, 10.6], [-7.55, 10.7, 10.6], [-5.66, 9.4, 12.0], [-5.66, 6.72, 11.89], [-7.55, 5.34, 13.27], [-5.66, 8.01, 13.27], [-7.55, 8.01, 13.27], [-5.66, 6.67, 14.61], [-5.66, 9.34, 14.61], [-7.55, 8.01, 15.94], [-5.66, 5.34, 15.94], [-7.55, 5.34, 15.94], [-5.66, 9.34, 17.28], [-5.66, 6.67, 17.28], [-7.55, 5.34, 18.61], [-5.66, 8.01, 18.61], [-7.55, 8.01, 18.61], [-5.7, 6.74, 19.99], [-5.67, 9.38, 19.9], [-7.61, 7.98, 21.27], [-5.66, 5.35, 21.23], [-3.79, 10.67, 21.27], [-5.73, 9.28, 22.51], [-5.7, 6.58, 22.76], [-3.89, 10.65, 23.92], [-5.69, 8.08, 23.82], [-7.56, 7.86, 23.97], [-5.79, 9.34, 25.15], [-9.44, 9.66, 6.91], [-11.32, 10.61, 7.88], [-9.44, 8.16, 7.99], [-7.55, 13.21, 7.81], [-5.66, 11.96, 9.12], [-9.44, 9.23, 9.44], [-7.55, 13.32, 10.62], [-9.44, 10.68, 10.6], [-11.32, 10.7, 10.6], [-9.44, 9.4, 12.0], [-9.44, 6.72, 11.89], [-7.55, 10.68, 13.27], [-9.44, 8.01, 13.27], [-11.32, 8.01, 13.27], [-9.44, 6.67, 14.61], [-9.44, 9.34, 14.61], [-7.55, 13.35, 15.94], [-5.66, 10.68, 15.94], [-7.55, 10.68, 15.94], [-9.44, 9.34, 17.28], [-9.44, 6.67, 17.28], [-7.55, 10.68, 18.61], [-9.44, 8.01, 18.61], [-7.55, 13.35, 18.61], [-5.69, 12.03, 19.96], [-9.46, 9.36, 19.91], [-7.54, 13.28, 21.27], [-5.7, 10.66, 21.26], [-7.6, 10.67, 21.26], [-9.46, 9.19, 22.52], [-5.67, 11.92, 22.63], [-7.72, 10.55, 24.06], [-9.48, 7.88, 23.96], [-7.64, 13.1, 23.86], [-9.74, 9.34, 25.03], [-5.66, 4.32, 6.91], [-3.77, 10.61, 7.88], [-1.89, 8.16, 7.99], [-3.77, 7.87, 7.81], [-1.89, 6.62, 9.12], [-1.89, 9.23, 9.44], [-3.78, 7.99, 10.62], [-5.66, 5.34, 10.6], [-7.55, 5.36, 10.6], [-5.66, 4.06, 12.0], [-1.89, 6.72, 11.89], [-3.77, 5.34, 13.27], [-1.89, 8.01, 13.27], [-3.77, 8.01, 13.27], [-1.89, 6.67, 14.61], [-5.66, 4.0, 14.61], [-3.77, 8.01, 15.94], [-1.89, 5.34, 15.94], [-3.77, 5.34, 15.94], [-1.89, 9.34, 17.28], [-1.89, 6.67, 17.28], [-3.77, 5.34, 18.61], [-1.89, 8.01, 18.61], [-3.77, 8.01, 18.61], [-1.83, 6.73, 20.0], [-5.67, 4.1, 19.83], [-3.77, 8.03, 21.21], [-1.85, 5.36, 21.29], [-3.76, 5.46, 21.22], [-1.83, 9.24, 22.33], [-1.81, 6.63, 22.76], [-3.73, 5.4, 23.86], [-1.86, 8.2, 23.76], [-3.78, 8.02, 23.81], [-5.71, 4.34, 24.82], [1.89, 4.32, 6.91], [0.0, 5.28, 7.88], [1.89, 2.82, 7.99], [0.0, 2.53, 7.81], [-13.21, 11.96, 9.12], [1.89, 3.9, 9.44], [-0.0, 2.65, 10.62], [1.89, 5.34, 10.6], [0.0, 5.36, 10.6], [1.89, 4.06, 12.0], [-13.21, 12.06, 11.89], [0.0, 0.0, 13.27], [1.89, 2.67, 13.27], [0.0, 2.67, 13.27], [-13.21, 12.01, 14.61], [1.89, 4.0, 14.61], [0.0, 2.67, 15.94], [-13.21, 10.68, 15.94], [0.0, 0.0, 15.94], [1.89, 4.0, 17.28], [-13.21, 12.01, 17.28], [0.0, 0.0, 18.61], [1.89, 2.67, 18.61], [0.0, 2.67, 18.61], [-13.16, 12.02, 19.97], [1.9, 4.0, 19.96], [0.01, 2.72, 21.32], [-13.23, 10.67, 21.28], [-15.06, 10.71, 21.21], [2.18, 3.98, 22.66], [-13.25, 11.98, 22.73], [0.01, 0.05, 23.92], [1.89, 2.72, 24.06], [0.1, 3.06, 23.76], [2.3, 4.06, 25.39], [-1.89, 4.32, 6.91], [-3.77, 5.28, 7.88], [-1.89, 2.82, 7.99], [0.0, 7.87, 7.81], [1.89, 6.62, 9.12], [-1.89, 3.9, 9.44], [-0.0, 7.99, 10.62], [-1.89, 5.34, 10.6], [-3.77, 5.36, 10.6], [-1.89, 4.06, 12.0], [-1.89, 1.38, 11.89], [0.0, 5.34, 13.27], [-1.89, 2.67, 13.27], [-3.77, 2.67, 13.27], [-1.89, 1.33, 14.61], [-1.89, 4.0, 14.61], [-0.0, 8.01, 15.94], [1.89, 5.34, 15.94], [0.0, 5.34, 15.94], [-1.89, 4.0, 17.28], [-1.89, 1.33, 17.28], [0.0, 5.34, 18.61], [-1.89, 2.67, 18.61], [-0.0, 8.01, 18.61], [-1.89, 1.35, 19.96], [-1.85, 4.08, 19.88], [-3.72, 2.66, 21.27], [1.95, 5.35, 21.3], [0.07, 5.32, 21.38], [-2.01, 3.91, 22.41], [-1.76, 1.33, 22.69], [0.25, 5.52, 24.12], [-1.79, 2.93, 23.96], [-3.76, 2.67, 23.97], [-1.77, 4.6, 24.85], [3.45, 5.05, 43.49], [-8.74, 12.89, 42.75], [-10.81, 8.88, 42.41], [-12.66, 10.24, 42.43], [-10.54, 14.21, 42.24], [2.7, 6.08, 42.35], [-12.45, 13.03, 41.86], [0.91, 6.02, 42.42], [-10.5, 10.75, 41.25], [2.99, 5.11, 40.84], [-12.14, 11.42, 41.25], [1.02, 3.84, 41.24], [-0.69, 2.39, 41.86], [-8.43, 11.46, 41.16], [-1.03, 4.88, 40.76], [-9.92, 13.17, 40.27], [-12.97, 11.24, 39.73], [0.8, 3.31, 39.19], [-0.02, 1.11, 39.02], [-2.04, 2.94, 38.91], [-0.91, 4.85, 38.55], [-10.14, 13.52, 38.6], [-10.16, 9.74, 38.33], [-11.0, 15.0, 38.2], [1.77, 5.8, 38.0], [-8.57, 13.69, 37.86], [0.88, 7.3, 37.7], [-12.16, 10.59, 37.7], [-11.01, 12.47, 37.48], [2.08, 3.59, 37.35], [-13.86, 12.11, 37.16], [-0.02, 4.34, 36.57], [-8.73, 10.53, 36.08], [-11.93, 10.73, 35.5], [-10.16, 12.24, 35.31], [-12.51, 13.54, 35.18], [-13.91, 11.84, 34.97], [-0.61, 4.33, 34.95], [2.91, 5.58, 34.81], [-7.96, 12.74, 34.7], [-10.17, 14.3, 34.3], [-0.28, 2.78, 34.19], [-11.86, 14.71, 34.05], [-2.33, 1.86, 34.03], [0.04, 5.5, 33.82], [-11.75, 9.47, 33.69], [-9.98, 10.98, 33.5], [-13.18, 11.18, 32.92], [2.64, 4.02, 32.43], [1.39, 6.93, 31.84], [0.55, 4.78, 31.65], [-10.89, 9.25, 31.52], [-9.74, 11.13, 31.3], [-13.35, 11.75, 31.3], [-9.56, 13.37, 31.14], [0.83, 2.55, 31.05], [-1.43, 4.07, 30.55], [-11.82, 11.83, 30.42], [-8.0, 13.58, 30.35], [-11.64, 14.12, 30.14], [-14.32, 10.77, 30.23], [-1.1, 1.76, 30.04], [1.81, 4.98, 29.79], [-8.94, 10.98, 29.16], [-11.85, 8.86, 28.72], [-12.9, 13.11, 28.08], [-13.13, 10.88, 28.27], [-0.51, 1.09, 27.83], [1.75, 4.63, 27.61], [-9.42, 10.63, 27.52], [-0.23, 3.69, 27.04], [-11.11, 10.99, 27.04], [-13.77, 12.16, 25.55], [0.14, 6.16, 26.85], [-0.16, 2.08, 26.44], [-11.03, 8.04, 26.67], [-8.59, 11.6, 26.29], [-11.23, 13.24, 26.52], [-10.86, 14.65, 28.05], [-1.45, 1.67, 25.28], [-5.99, 7.71, 43.49], [-3.07, 4.89, 42.75], [-1.37, 6.21, 42.41], [-3.22, 7.57, 42.43], [-4.88, 6.2, 42.24], [-6.74, 8.75, 42.35], [-6.79, 5.03, 41.86], [-8.53, 8.69, 42.42], [-1.06, 8.08, 41.25], [-6.45, 7.78, 40.84], [-2.71, 8.76, 41.25], [-8.42, 6.51, 41.24], [-6.36, 10.4, 41.86], [-2.77, 3.45, 41.16], [-10.47, 7.55, 40.76], [-4.26, 5.17, 40.27], [-3.53, 8.57, 39.73], [-4.87, 11.31, 39.19], [-5.68, 9.11, 39.02], [-7.71, 10.95, 38.91], [-10.34, 7.52, 38.55], [-4.48, 5.51, 38.6], [-0.72, 7.07, 38.33], [-5.34, 6.99, 38.2], [-7.67, 8.47, 38.0], [-2.9, 5.68, 37.86], [-8.56, 9.96, 37.7], [-2.73, 7.92, 37.7], [-5.35, 4.46, 37.48], [-7.36, 6.26, 37.35], [-4.43, 9.44, 37.16], [-9.45, 7.01, 36.57], [-3.07, 2.52, 36.08], [-2.49, 8.06, 35.5], [-4.5, 4.23, 35.31], [-6.84, 5.53, 35.18], [-4.47, 9.18, 34.97], [-6.27, 12.34, 34.95], [-6.52, 8.25, 34.81], [-2.3, 4.74, 34.7], [-4.51, 6.29, 34.3], [-5.95, 10.79, 34.19], [-6.19, 6.71, 34.05], [-8.0, 9.87, 34.03], [-9.4, 8.17, 33.82], [-2.31, 6.8, 33.69], [-0.54, 8.31, 33.5], [-3.74, 8.51, 32.92], [-6.79, 6.69, 32.43], [-8.04, 9.6, 31.84], [-8.89, 7.45, 31.65], [-1.46, 6.58, 31.52], [-4.08, 3.12, 31.3], [-3.91, 9.09, 31.3], [-3.9, 5.36, 31.14], [-4.86, 10.54, 30.98], [-7.09, 12.11, 30.71], [-2.31, 9.33, 30.6], [-2.34, 5.56, 30.42], [-5.88, 6.23, 30.5], [-4.68, 8.04, 30.13], [-6.83, 10.01, 29.88], [-7.59, 7.74, 29.88], [0.44, 7.56, 29.36], [-2.72, 6.04, 28.82], [-5.75, 6.32, 28.32], [-4.08, 7.73, 27.92], [-6.11, 8.98, 27.75], [-7.74, 7.29, 27.82], [-0.16, 7.62, 27.75], [-6.1, 11.58, 27.93], [-1.89, 7.98, 27.48], [-3.88, 10.38, 26.81], [-9.12, 8.91, 27.48], [-5.67, 10.37, 26.68], [-1.92, 5.22, 26.94], [-3.37, 3.7, 26.98], [-5.38, 4.76, 26.88], [-3.88, 6.27, 26.19], [-5.8, 11.87, 25.38]], "relaxed_positions_A": [[-13.21, 9.66, 6.91], [-11.32, 15.95, 7.88], [-9.44, 13.5, 7.99], [-11.32, 13.21, 7.81], [-9.44, 11.96, 9.12], [-9.44, 14.57, 9.44], [-11.33, 13.32, 10.62], [-13.21, 10.68, 10.6], [0.0, 0.02, 10.6], [-13.21, 9.4, 12.0], [-9.44, 12.06, 11.89], [-11.32, 10.68, 13.27], [-9.44, 13.35, 13.27], [-11.32, 13.35, 13.27], [-9.44, 12.01, 14.61], [-13.21, 9.34, 14.61], [-11.32, 13.35, 15.94], [-9.44, 10.68, 15.94], [-11.32, 10.68, 15.94], [-13.21, 9.34, 17.28], [-9.44, 12.01, 17.28], [-11.32, 10.68, 18.61], [-9.44, 13.35, 18.61], [-11.32, 13.35, 18.61], [-9.49, 12.02, 20.01], [-9.44, 14.67, 19.96], [-11.36, 13.31, 21.27], [-9.48, 10.62, 21.32], [-11.37, 10.6, 21.36], [-9.57, 14.61, 22.66], [-9.54, 11.84, 22.79], [-11.42, 10.48, 24.02], [-9.47, 13.31, 23.93], [-11.3, 12.94, 24.26], [-9.34, 14.34, 25.44], [-5.66, 9.66, 6.91], [-7.55, 10.61, 7.88], [-5.66, 8.16, 7.99], [-7.55, 7.87, 7.81], [-5.66, 6.62, 9.12], [-5.66, 9.23, 9.44], [-7.55, 7.99, 10.62], [-5.66, 10.68, 10.6], [-7.55, 10.7, 10.6], [-5.66, 9.4, 12.0], [-5.66, 6.72, 11.89], [-7.55, 5.34, 13.27], [-5.66, 8.01, 13.27], [-7.55, 8.01, 13.27], [-5.66, 6.67, 14.61], [-5.66, 9.34, 14.61], [-7.55, 8.01, 15.94], [-5.66, 5.34, 15.94], [-7.55, 5.34, 15.94], [-5.66, 9.34, 17.28], [-5.66, 6.67, 17.28], [-7.55, 5.34, 18.61], [-5.66, 8.01, 18.61], [-7.55, 8.01, 18.61], [-5.7, 6.74, 20.0], [-5.67, 9.38, 19.9], [-7.6, 7.98, 21.27], [-5.66, 5.36, 21.25], [-3.79, 10.67, 21.28], [-5.73, 9.29, 22.53], [-5.71, 6.58, 22.77], [-3.89, 10.65, 23.95], [-5.69, 8.09, 23.84], [-7.55, 7.86, 24.01], [-5.78, 9.35, 25.17], [-9.44, 9.66, 6.91], [-11.32, 10.61, 7.88], [-9.44, 8.16, 7.99], [-7.55, 13.21, 7.81], [-5.66, 11.96, 9.12], [-9.44, 9.23, 9.44], [-7.55, 13.32, 10.62], [-9.44, 10.68, 10.6], [-11.32, 10.7, 10.6], [-9.44, 9.4, 12.0], [-9.44, 6.72, 11.89], [-7.55, 10.68, 13.27], [-9.44, 8.01, 13.27], [-11.32, 8.01, 13.27], [-9.44, 6.67, 14.61], [-9.44, 9.34, 14.61], [-7.55, 13.35, 15.94], [-5.66, 10.68, 15.94], [-7.55, 10.68, 15.94], [-9.44, 9.34, 17.28], [-9.44, 6.67, 17.28], [-7.55, 10.68, 18.61], [-9.44, 8.01, 18.61], [-7.55, 13.35, 18.61], [-5.69, 12.03, 19.97], [-9.46, 9.36, 19.92], [-7.55, 13.28, 21.28], [-5.7, 10.66, 21.28], [-7.6, 10.68, 21.29], [-9.44, 9.18, 22.53], [-5.67, 11.92, 22.64], [-7.71, 10.55, 24.07], [-9.49, 7.89, 23.98], [-7.64, 13.1, 23.87], [-9.74, 9.34, 25.06], [-5.66, 4.32, 6.91], [-3.77, 10.61, 7.88], [-1.89, 8.16, 7.99], [-3.77, 7.87, 7.81], [-1.89, 6.62, 9.12], [-1.89, 9.23, 9.44], [-3.78, 7.99, 10.62], [-5.66, 5.34, 10.6], [-7.55, 5.36, 10.6], [-5.66, 4.06, 12.0], [-1.89, 6.72, 11.89], [-3.77, 5.34, 13.27], [-1.89, 8.01, 13.27], [-3.77, 8.01, 13.27], [-1.89, 6.67, 14.61], [-5.66, 4.0, 14.61], [-3.77, 8.01, 15.94], [-1.89, 5.34, 15.94], [-3.77, 5.34, 15.94], [-1.89, 9.34, 17.28], [-1.89, 6.67, 17.28], [-3.77, 5.34, 18.61], [-1.89, 8.01, 18.61], [-3.77, 8.01, 18.61], [-1.83, 6.73, 20.01], [-5.67, 4.09, 19.84], [-3.76, 8.03, 21.22], [-1.85, 5.36, 21.31], [-3.77, 5.47, 21.23], [-1.83, 9.25, 22.35], [-1.81, 6.64, 22.77], [-3.73, 5.41, 23.87], [-1.85, 8.21, 23.78], [-3.78, 8.02, 23.82], [-5.71, 4.33, 24.85], [1.89, 4.32, 6.91], [0.0, 5.28, 7.88], [1.89, 2.82, 7.99], [0.0, 2.53, 7.81], [-13.21, 11.96, 9.12], [1.89, 3.9, 9.44], [-0.0, 2.65, 10.62], [1.89, 5.34, 10.6], [0.0, 5.36, 10.6], [1.89, 4.06, 12.0], [-13.21, 12.06, 11.89], [0.0, 0.0, 13.27], [1.89, 2.67, 13.27], [0.0, 2.67, 13.27], [-13.21, 12.01, 14.61], [1.89, 4.0, 14.61], [0.0, 2.67, 15.94], [-13.21, 10.68, 15.94], [0.0, 0.0, 15.94], [1.89, 4.0, 17.28], [-13.21, 12.01, 17.28], [0.0, 0.0, 18.61], [1.89, 2.67, 18.61], [0.0, 2.67, 18.61], [-13.15, 12.02, 19.98], [1.9, 4.01, 19.97], [0.01, 2.72, 21.33], [-13.23, 10.67, 21.29], [-15.06, 10.73, 21.22], [2.19, 3.98, 22.68], [-13.25, 11.98, 22.75], [0.02, 0.04, 23.95], [1.89, 2.73, 24.08], [0.1, 3.07, 23.77], [2.29, 4.06, 25.41], [-1.89, 4.32, 6.91], [-3.77, 5.28, 7.88], [-1.89, 2.82, 7.99], [0.0, 7.87, 7.81], [1.89, 6.62, 9.12], [-1.89, 3.9, 9.44], [-0.0, 7.99, 10.62], [-1.89, 5.34, 10.6], [-3.77, 5.36, 10.6], [-1.89, 4.06, 12.0], [-1.89, 1.38, 11.89], [0.0, 5.34, 13.27], [-1.89, 2.67, 13.27], [-3.77, 2.67, 13.27], [-1.89, 1.33, 14.61], [-1.89, 4.0, 14.61], [0.0, 8.01, 15.94], [1.89, 5.34, 15.94], [0.0, 5.34, 15.94], [-1.89, 4.0, 17.28], [-1.89, 1.33, 17.28], [0.0, 5.34, 18.61], [-1.89, 2.67, 18.61], [0.0, 8.01, 18.61], [-1.89, 1.36, 19.97], [-1.85, 4.08, 19.88], [-3.72, 2.66, 21.27], [1.95, 5.35, 21.31], [0.07, 5.32, 21.4], [-2.02, 3.92, 22.43], [-1.75, 1.33, 22.7], [0.27, 5.53, 24.16], [-1.78, 2.94, 23.98], [-3.76, 2.67, 24.0], [-1.76, 4.61, 24.88], [3.46, 5.05, 43.5], [-8.73, 12.9, 42.76], [-10.8, 8.89, 42.42], [-12.65, 10.25, 42.44], [-10.53, 14.22, 42.26], [2.71, 6.09, 42.36], [-12.44, 13.04, 41.87], [0.91, 6.03, 42.43], [-10.49, 10.76, 41.26], [3.0, 5.12, 40.85], [-12.14, 11.43, 41.26], [1.02, 3.84, 41.25], [-0.69, 2.4, 41.87], [-8.42, 11.47, 41.17], [-1.02, 4.89, 40.77], [-9.91, 13.18, 40.28], [-12.96, 11.24, 39.74], [0.8, 3.31, 39.2], [-0.01, 1.11, 39.03], [-2.04, 2.95, 38.92], [-0.9, 4.86, 38.56], [-10.13, 13.52, 38.61], [-10.15, 9.74, 38.35], [-11.0, 15.01, 38.21], [1.78, 5.81, 38.01], [-8.56, 13.7, 37.88], [0.89, 7.3, 37.72], [-12.16, 10.6, 37.71], [-11.0, 12.48, 37.49], [2.08, 3.6, 37.36], [-13.86, 12.12, 37.17], [-0.01, 4.35, 36.58], [-8.72, 10.54, 36.09], [-11.92, 10.74, 35.51], [-10.15, 12.25, 35.32], [-12.5, 13.55, 35.2], [-13.9, 11.85, 34.98], [-0.61, 4.33, 34.96], [2.92, 5.59, 34.82], [-7.95, 12.75, 34.71], [-10.16, 14.31, 34.31], [-0.28, 2.79, 34.2], [-11.85, 14.72, 34.06], [-2.33, 1.87, 34.05], [0.04, 5.51, 33.83], [-11.74, 9.48, 33.7], [-9.97, 10.99, 33.52], [-13.17, 11.19, 32.93], [2.65, 4.03, 32.44], [1.4, 6.94, 31.85], [0.56, 4.78, 31.66], [-10.89, 9.25, 31.53], [-9.73, 11.14, 31.32], [-13.34, 11.76, 31.31], [-9.56, 13.38, 31.15], [0.83, 2.56, 31.07], [-1.41, 4.08, 30.55], [-11.81, 11.85, 30.45], [-8.0, 13.59, 30.37], [-11.62, 14.13, 30.18], [-14.31, 10.77, 30.24], [-1.09, 1.76, 30.05], [1.82, 4.98, 29.82], [-8.93, 10.99, 29.17], [-11.86, 8.86, 28.73], [-12.93, 13.09, 28.06], [-13.15, 10.87, 28.26], [-0.49, 1.07, 27.85], [1.75, 4.61, 27.64], [-9.42, 10.62, 27.53], [-0.24, 3.69, 27.08], [-11.12, 10.98, 27.06], [-13.77, 12.17, 25.55], [0.16, 6.16, 26.86], [-0.15, 2.08, 26.47], [-11.02, 8.03, 26.7], [-8.6, 11.61, 26.3], [-11.24, 13.23, 26.55], [-10.89, 14.64, 28.08], [-1.44, 1.68, 25.3], [-5.98, 7.72, 43.5], [-3.07, 4.89, 42.76], [-1.37, 6.22, 42.42], [-3.21, 7.58, 42.44], [-4.87, 6.21, 42.26], [-6.73, 8.76, 42.36], [-6.78, 5.03, 41.87], [-8.52, 8.69, 42.43], [-1.06, 8.09, 41.26], [-6.44, 7.79, 40.85], [-2.7, 8.76, 41.26], [-8.41, 6.51, 41.25], [-6.35, 10.41, 41.87], [-2.76, 3.46, 41.17], [-10.46, 7.56, 40.77], [-4.25, 5.17, 40.28], [-3.52, 8.57, 39.74], [-4.86, 11.32, 39.2], [-5.67, 9.12, 39.03], [-7.7, 10.96, 38.92], [-10.34, 7.53, 38.56], [-4.47, 5.52, 38.61], [-0.72, 7.07, 38.35], [-5.33, 7.0, 38.21], [-7.66, 8.48, 38.01], [-2.9, 5.69, 37.88], [-8.55, 9.97, 37.72], [-2.72, 7.93, 37.71], [-5.34, 4.47, 37.49], [-7.35, 6.27, 37.36], [-4.42, 9.45, 37.17], [-9.45, 7.02, 36.58], [-3.06, 2.53, 36.09], [-2.48, 8.07, 35.51], [-4.49, 4.24, 35.32], [-6.84, 5.54, 35.2], [-4.47, 9.18, 34.98], [-6.27, 12.34, 34.96], [-6.52, 8.26, 34.82], [-2.29, 4.74, 34.71], [-4.5, 6.3, 34.31], [-5.94, 10.8, 34.2], [-6.19, 6.71, 34.06], [-7.99, 9.88, 34.05], [-9.39, 8.18, 33.83], [-2.3, 6.81, 33.7], [-0.53, 8.32, 33.52], [-3.74, 8.52, 32.93], [-6.79, 6.7, 32.44], [-8.04, 9.61, 31.85], [-8.88, 7.45, 31.66], [-1.45, 6.59, 31.53], [-4.07, 3.13, 31.32], [-3.9, 9.09, 31.31], [-3.89, 5.37, 31.15], [-4.85, 10.55, 31.0], [-7.08, 12.12, 30.73], [-2.31, 9.34, 30.62], [-2.34, 5.57, 30.43], [-5.87, 6.24, 30.51], [-4.68, 8.06, 30.14], [-6.82, 10.01, 29.89], [-7.59, 7.75, 29.9], [0.45, 7.54, 29.37], [-2.74, 6.05, 28.84], [-5.74, 6.33, 28.33], [-4.08, 7.75, 27.93], [-6.12, 8.99, 27.76], [-7.74, 7.3, 27.85], [-0.15, 7.62, 27.76], [-6.1, 11.59, 27.95], [-1.87, 7.96, 27.48], [-3.87, 10.39, 26.84], [-9.13, 8.91, 27.51], [-5.66, 10.38, 26.69], [-1.92, 5.24, 26.96], [-3.36, 3.71, 27.02], [-5.37, 4.76, 26.91], [-3.89, 6.28, 26.2], [-5.81, 11.87, 25.4]], "largest_force_eV_per_A": 0.063}, "notes_on_the_results": {"warnings": ["LaAlO₃'s bare levels, and so the dipole, are those of its partly filled plane, and may be far from a real surface's. So may the line-up, where the crystals hardly bond.", "The joined cell has rearranged, moving an atom of O in Y₂GeO₅ by 2.4 Å, and another search could end elsewhere."]}, "run_times": ["structure search with the learned potential PET-MAD and D3 (370 atoms): 1,685 s on 16 vCPUs (Intel Xeon).", "r²SCAN+rVV10 potentials and edges of a bulk crystal in our DFT code, 2 runs (5 to 32 atoms): 4 to 24 s each on 16 vCPUs (AMD EPYC, Intel Xeon).", "HSE06 band edges of a bulk crystal in our DFT code (5 atoms): 5 s on 16 vCPUs (AMD EPYC).", "HSE06 band edges of a bulk crystal in our DFT code (32 atoms): 8 s on 60 vCPUs (AMD EPYC).", "r²SCAN+rVV10 relaxation of a slab in our DFT code (370 atoms): 1,465 s on 60 vCPUs (Intel Xeon).", "r²SCAN+rVV10 single point of a slab in our DFT code (370 atoms): 761 s on 60 vCPUs (Intel Xeon).", "r²SCAN+rVV10 relaxation of a slab in our DFT code, 2 runs (160 to 210 atoms): 324 to 1,386 s each on 16 vCPUs (Intel Xeon).", "r²SCAN+rVV10 single point of a slab in our DFT code, 2 runs (160 to 210 atoms): 203 to 204 s each on 16 vCPUs (Intel Xeon)."]}